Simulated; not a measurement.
{"series": "Substitutional Cu at the basal ⟨a⟩ edge dislocation in hcp elements", "what_changes": "the host", "about": "These values are gathered from the members' own records, and the series may have further members that aren't given here. A pair of members is compared in the methods that have both. The methods disagree on it if two put it in opposite orders, each by more than any stated margin, and it's otherwise too close to tell if one is within that margin. Signs are counted likewise. A percentage is null where the mean size is within the margin. Agreement between methods doesn't show that they're right.", "quantities": [{"quantity": "the binding energy at the best place found, in eV (positive for attraction)", "methods_and_checks": ["Plane-wave PAW DFT, on periodic arrays of dislocations 1 to 4 nm apart. PBEsol relaxed the structures, or RPBE those of Fe, Co and Ni, and the other methods are single points. This kind of calculation narrowly missed its check against measurements. r²SCAN gave 9 of 13 bindings within a factor of 1.5 (median error 18%), while H in Al, N in Fe, O in Ta and Ag in Al were 36 to 70% too weak. Differences between like cases had 13 of 16 signs right, but a median error of 53%, where 50% was allowed. That covers only the hosts Al, Fe, Ni, Cu, Ag, Ta and W."], "members": [{"member": "Co", "note": "Its record lists doubts.", "RPBE": 0.12, "r²SCAN": -0.04}, {"member": "Ru"}]}]}